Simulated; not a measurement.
{"series": "Thermal ALD on NiSi(111) from Ni(iPr-dad)2", "what_changes": "the co-reactant", "about": "These values are gathered from the members' own records, and the series may have further members that aren't given here. A pair of members is compared in the methods that have both. The methods disagree on it if two put it in opposite orders, each by more than any stated margin, and it's otherwise too close to tell if one is within that margin. Signs are counted likewise. A percentage is null where the mean size is within the margin. Agreement between methods doesn't show that they're right.", "quantities": [{"quantity": "the width of the film's window of self-limited growth up to 400 °C, in K (25 for each temperature in it)", "methods_and_checks": ["Our own mean-field simulations of thermal ALD on one face of the film, every 25 °C from 50 to 650 °C, with rate constants from plane-wave DFT: rev-vdW-DF2's structures and vibrations, and each functional's single points. Doses are 10 Pa of the precursor for 2 s and 100 Pa of each co-reactant for 10 s. optB88-vdW is close kin to rev-vdW-DF2, and RPBE has no dispersion, which can give a molecule a false barrier to landing. The model has only the film's own surface and buries free carbon only where a quantity says so, so it can miss the decomposition that ends a real window. It assumes that by-products never return, so that an uphill cycle can run, that a dose of Si or B limits itself, and that just one layer of a compound film can react in a cycle, and mixes freely. It also assumes that H and a co-reactant's own species don't crowd the precursor's, though in DFT's layers they do. Many windows rest on that, so a note gives rev-vdW-DF2's value with shared crowding where it differs. Each cycle has its own list of steps, whose choice can change a carbon-bearing precursor's growth hundreds of times, and decide whether there is any. A full layer can jam, since a step's products need their whole size in it, which can give a false lack of growth. Growth can be very sensitive to those sizes: making one residue 7% smaller cut one cycle's a hundredfold, and giving fragments that differ only in H their own sizes, in place of one, moved some onsets by over 200 K, in several functionals alike. Growth counts as the film's where it's near its composition, the precursor doesn't go on depositing with its residues, and no one foreign solid stays favoured, with over one atom a nm² of its foreign elements on the face, through all the doses (in unlimited growth, the precursor's) of the last cycle, or of most of the last ones where they swing. One usually is after some dose, so a real film may be impure. Growth doesn't count as self-limited where a longer dose of the precursor, or of a co-reactant with Al or Zn, was found to raise the deposit steeply, to several layers. All four functionals put every checked deposition from a halide, a carbonyl or RuO4 too far uphill, by about half of its enthalpy's mean size, so a lack of growth, or etching, may be false even where they agree. This model missed our pass mark against published processes (70% of each outcome right, and temperatures within 50 K, better than guessing their median and 75% in order). So did an earlier version, whose cases guided its changes. It ran at its own doses, on flat faces, and is fitted to no case, but wasn't built blind to any. Growth counted, self-limited or not, at any temperature that the paper tried, unless one foreign solid stayed favoured. The figures are rev-vdW-DF2's. Its new cases are too few for a pass. Of 6 processes that grew the metal, it grew it in 3, but all of those are just old cases with one more dose. In 6 that grew an oxide or a nitride, it grew no metal, but nothing else either. For 7 precursors, its temperatures of decomposition were a mean 219 K from the published ones (42% of the absolute temperature; +162 K with its sign), or 120 K (23%; +40 K) if their carbon can become graphite, against 85 K for guessing their median. Many of the published ones are only upper bounds, and one is disputed. On the old cases, which are no test of the changes, it grew the metal in 19 of the 24 that did (RPBE in 4, and rev-vdW-DF2 in 2 if every adsorbate crowds every other), and wrongly in 3 of the 11 that didn't. It was off by 78 K (16%; +58 K) in 18 lowest reported temperatures of growth, against 47 K for guessing, and by 267 K (50%; +255 K) in 8 of decomposition, or 126 K (24%; +37 K) with graphite, against 86 K. Temperatures outside 50 to 650 °C count as those ends, and without graphite 9 of the 15 precursors didn't decompose below 650 °C. Most of the processes that grew the metal burn the ligands of Ru, Rh or Ir, and none confirms the model's growth from a chloride, or of a silicide or an aluminide. The model also missed our pass mark on published processes for Co, Cu, Ni, Pt, W and four nitrides, with no silicide or aluminide among them. They were listed beforehand, but the model was then changed after runs on closely related cycles, and a few weren't calculated. In rev-vdW-DF2 it grew the metal in 13 of 15 that did (7 if every adsorbate crowds every other, and 4 in RPBE), though two of those were only a Cu precursor's own decomposition. The count stayed at 13 until more of nitrogen's steps were added, which made it 14, but that came after these results had been seen, so the gain is no test. It grew the metal in just 2 of 12 more that had been set aside as poorer tests. It grew a conducting nitride in 2 of 10 that did, and only from 450 °C. Of 28 that gave an oxide, another nitride or nothing, it wrongly grew the conductor in 11 (4 with that crowding), and nothing in 14. With O₂ or O₃ as the only co-reactant, all 12 processes of Co, Cu, Ni and W really gave oxides, but it gave the metal in 7. It was off by a mean 122 K (23% of the absolute temperature; +89 K with its sign) in 11 lowest reported temperatures of growth, most of all on the nitrides, against 79 K for guessing their median. In 11 temperatures of decomposition, many only bounds and none on Cu or Ni, it was off by 264 K (51%; +264 K), or 135 K (26%; +84 K) with graphite, against 66 K. Those figures count as 650 °C the 2 that didn't grow below that, and the 7 that didn't decompose (1 with graphite)."], "members": [{"member": "Si2Cl6 and then H2", "note": "Any metal from the precursor by itself grows at this compound face's rates, though it would soon cover the face, so such growth may be false. The precursor's carbon has no sink in the model's main runs, so any that stays shuts the face, and limits the growth by assumption. A lack of deposition by the precursor alone, or a window's upper end, is therefore no sign that it's stable. In the other limit, if its carbon can also become graphite with no barrier, which may be too easy, the precursor alone first goes on depositing at 375 °C in rev-vdW-DF2. Only bare C atoms and chains become graphite, so any other fragments can jam the face, and delay that by over 100 K. At 400 °C in r²SCAN+rVV10; 350 °C in optB88-vdW, where no growth is given, Ni starts to deposit within 200 more cycles, though perhaps not as the pure film. A functional was run so long at one temperature at most, so growth may start late at others too.", "rev-vdW-DF2": 0.0, "r²SCAN+rVV10": 0.0, "optB88-vdW": 0.0, "RPBE": 0.0}, {"member": "Si2H6", "note": "Any metal from the precursor by itself grows at this compound face's rates, though it would soon cover the face, so such growth may be false. The precursor's carbon has no sink in the model's main runs, so any that stays shuts the face, and limits the growth by assumption. A lack of deposition by the precursor alone, or a window's upper end, is therefore no sign that it's stable. In the other limit, if its carbon can also become graphite with no barrier, which may be too easy, the precursor alone first goes on depositing at 375 °C in rev-vdW-DF2. Only bare C atoms and chains become graphite, so any other fragments can jam the face, and delay that by over 100 K. Growth counts as self-limited at 625 to 650 °C in rev-vdW-DF2, though it's unlimited at a lower temperature. Only thresholds tell the two apart, so it may still rise in step with the dose.", "rev-vdW-DF2": 0.0, "r²SCAN+rVV10": 0.0, "optB88-vdW": 0.0, "RPBE": 0.0}, {"member": "Si3H8", "note": "Any metal from the precursor by itself grows at this compound face's rates, though it would soon cover the face, so such growth may be false. The precursor's carbon has no sink in the model's main runs, so any that stays shuts the face, and limits the growth by assumption. A lack of deposition by the precursor alone, or a window's upper end, is therefore no sign that it's stable. In the other limit, if its carbon can also become graphite with no barrier, which may be too easy, the precursor alone first goes on depositing at 375 °C in rev-vdW-DF2. Only bare C atoms and chains become graphite, so any other fragments can jam the face, and delay that by over 100 K. Growth counts as self-limited at 625 to 650 °C in rev-vdW-DF2, though it's unlimited at a lower temperature. Only thresholds tell the two apart, so it may still rise in step with the dose.", "rev-vdW-DF2": 0.0, "r²SCAN+rVV10": 0.0, "optB88-vdW": 0.0, "RPBE": 0.0}, {"member": "SiCl4 and then H2", "note": "Any metal from the precursor by itself grows at this compound face's rates, though it would soon cover the face, so such growth may be false. The precursor's carbon has no sink in the model's main runs, so any that stays shuts the face, and limits the growth by assumption. A lack of deposition by the precursor alone, or a window's upper end, is therefore no sign that it's stable. In the other limit, if its carbon can also become graphite with no barrier, which may be too easy, the precursor alone first goes on depositing at 375 °C in rev-vdW-DF2. Only bare C atoms and chains become graphite, so any other fragments can jam the face, and delay that by over 100 K. At 350 °C in rev-vdW-DF2; 400 °C in r²SCAN+rVV10; 350 °C in optB88-vdW, where no growth is given, Ni starts to deposit within 200 more cycles, though perhaps not as the pure film. A functional was run so long at one temperature at most, so growth may start late at others too.", "rev-vdW-DF2": 0.0, "r²SCAN+rVV10": 0.0, "optB88-vdW": 0.0, "RPBE": 0.0}, {"member": "SiH2Cl2", "note": "Any metal from the precursor by itself grows at this compound face's rates, though it would soon cover the face, so such growth may be false. The precursor's carbon has no sink in the model's main runs, so any that stays shuts the face, and limits the growth by assumption. A lack of deposition by the precursor alone, or a window's upper end, is therefore no sign that it's stable. In the other limit, if its carbon can also become graphite with no barrier, which may be too easy, the precursor alone first goes on depositing at 375 °C in rev-vdW-DF2. Only bare C atoms and chains become graphite, so any other fragments can jam the face, and delay that by over 100 K. ", "rev-vdW-DF2": 0.0, "r²SCAN+rVV10": 0.0, "optB88-vdW": 0.0, "RPBE": 0.0}, {"member": "SiH2I2", "note": "Any metal from the precursor by itself grows at this compound face's rates, though it would soon cover the face, so such growth may be false. The precursor's carbon has no sink in the model's main runs, so any that stays shuts the face, and limits the growth by assumption. A lack of deposition by the precursor alone, or a window's upper end, is therefore no sign that it's stable. In the other limit, if its carbon can also become graphite with no barrier, which may be too easy, the precursor alone first goes on depositing at 375 °C in rev-vdW-DF2. Only bare C atoms and chains become graphite, so any other fragments can jam the face, and delay that by over 100 K. ", "rev-vdW-DF2": 0.0, "r²SCAN+rVV10": 0.0, "optB88-vdW": 0.0, "RPBE": 0.0}, {"member": "SiH3CH3", "note": "Any metal from the precursor by itself grows at this compound face's rates, though it would soon cover the face, so such growth may be false. The precursor's carbon has no sink in the model's main runs, so any that stays shuts the face, and limits the growth by assumption. A lack of deposition by the precursor alone, or a window's upper end, is therefore no sign that it's stable. In the other limit, if its carbon can also become graphite with no barrier, which may be too easy, the precursor alone first goes on depositing at 375 °C in rev-vdW-DF2. Only bare C atoms and chains become graphite, so any other fragments can jam the face, and delay that by over 100 K. Growth counts as self-limited at 650 °C in rev-vdW-DF2, though it's unlimited at a lower temperature. Only thresholds tell the two apart, so it may still rise in step with the dose.", "rev-vdW-DF2": 0.0, "r²SCAN+rVV10": 0.0, "optB88-vdW": 0.0, "RPBE": 0.0}, {"member": "SiH3Cl", "note": "Any metal from the precursor by itself grows at this compound face's rates, though it would soon cover the face, so such growth may be false. The precursor's carbon has no sink in the model's main runs, so any that stays shuts the face, and limits the growth by assumption. A lack of deposition by the precursor alone, or a window's upper end, is therefore no sign that it's stable. In the other limit, if its carbon can also become graphite with no barrier, which may be too easy, the precursor alone first goes on depositing at 375 °C in rev-vdW-DF2. Only bare C atoms and chains become graphite, so any other fragments can jam the face, and delay that by over 100 K. ", "rev-vdW-DF2": 0.0, "r²SCAN+rVV10": 0.0, "optB88-vdW": 0.0, "RPBE": 0.0}, {"member": "SiH3N(CH3)2", "note": "Any metal from the precursor by itself grows at this compound face's rates, though it would soon cover the face, so such growth may be false. The precursor's carbon has no sink in the model's main runs, so any that stays shuts the face, and limits the growth by assumption. A lack of deposition by the precursor alone, or a window's upper end, is therefore no sign that it's stable. In the other limit, if its carbon can also become graphite with no barrier, which may be too easy, the precursor alone first goes on depositing at 375 °C in rev-vdW-DF2. Only bare C atoms and chains become graphite, so any other fragments can jam the face, and delay that by over 100 K. ", "rev-vdW-DF2": 0.0, "r²SCAN+rVV10": 0.0, "optB88-vdW": 0.0, "RPBE": 0.0}, {"member": "SiH4", "note": "Any metal from the precursor by itself grows at this compound face's rates, though it would soon cover the face, so such growth may be false. The precursor's carbon has no sink in the model's main runs, so any that stays shuts the face, and limits the growth by assumption. A lack of deposition by the precursor alone, or a window's upper end, is therefore no sign that it's stable. In the other limit, if its carbon can also become graphite with no barrier, which may be too easy, the precursor alone first goes on depositing at 375 °C in rev-vdW-DF2. Only bare C atoms and chains become graphite, so any other fragments can jam the face, and delay that by over 100 K. Growth counts as self-limited at 625 to 650 °C in rev-vdW-DF2, though it's unlimited at a lower temperature. Only thresholds tell the two apart, so it may still rise in step with the dose.", "rev-vdW-DF2": 0.0, "r²SCAN+rVV10": 0.0, "optB88-vdW": 0.0, "RPBE": 0.0}, {"member": "SiH4 and then H2", "note": "Any metal from the precursor by itself grows at this compound face's rates, though it would soon cover the face, so such growth may be false. The precursor's carbon has no sink in the model's main runs, so any that stays shuts the face, and limits the growth by assumption. A lack of deposition by the precursor alone, or a window's upper end, is therefore no sign that it's stable. In the other limit, if its carbon can also become graphite with no barrier, which may be too easy, the precursor alone first goes on depositing at 375 °C in rev-vdW-DF2. Only bare C atoms and chains become graphite, so any other fragments can jam the face, and delay that by over 100 K.", "rev-vdW-DF2": 0.0, "r²SCAN+rVV10": 0.0, "optB88-vdW": 0.0, "RPBE": 0.0}, {"member": "SiHCl3 and then H2", "note": "Any metal from the precursor by itself grows at this compound face's rates, though it would soon cover the face, so such growth may be false. The precursor's carbon has no sink in the model's main runs, so any that stays shuts the face, and limits the growth by assumption. A lack of deposition by the precursor alone, or a window's upper end, is therefore no sign that it's stable. In the other limit, if its carbon can also become graphite with no barrier, which may be too easy, the precursor alone first goes on depositing at 375 °C in rev-vdW-DF2. Only bare C atoms and chains become graphite, so any other fragments can jam the face, and delay that by over 100 K. ", "rev-vdW-DF2": 0.0, "r²SCAN+rVV10": 0.0, "optB88-vdW": 0.0, "RPBE": 0.0}], "agreement": {"margin": 25.0, "all methods but RPBE": {"on_each_member's_sign": {"agree": 0, "disagree": 0, "too_close_to_tell": 12}, "on_each_pair's_order": {"agree": 0, "disagree": 0, "too_close_to_tell": 66}}, "all methods": {"on_each_member's_sign": {"agree": 0, "disagree": 0, "too_close_to_tell": 12}, "on_each_pair's_order": {"agree": 0, "disagree": 0, "too_close_to_tell": 66}}, "r²SCAN+rVV10 against rev-vdW-DF2": {"on_each_member's_sign": {"agree": 0, "disagree": 0, "too_close_to_tell": 12}, "on_each_pair's_order": {"agree": 0, "disagree": 0, "too_close_to_tell": 66}, "mean_difference": 0.0, "mean_absolute_difference_as_percent_of_the_mean_size": null, "mean_absolute_difference_in_changes_between_members_as_percent_of_their_mean_size": null}, "optB88-vdW against rev-vdW-DF2": {"on_each_member's_sign": {"agree": 0, "disagree": 0, "too_close_to_tell": 12}, "on_each_pair's_order": {"agree": 0, "disagree": 0, "too_close_to_tell": 66}, "mean_difference": 0.0, "mean_absolute_difference_as_percent_of_the_mean_size": null, "mean_absolute_difference_in_changes_between_members_as_percent_of_their_mean_size": null}, "RPBE against rev-vdW-DF2": {"on_each_member's_sign": {"agree": 0, "disagree": 0, "too_close_to_tell": 12}, "on_each_pair's_order": {"agree": 0, "disagree": 0, "too_close_to_tell": 66}, "mean_difference": 0.0, "mean_absolute_difference_as_percent_of_the_mean_size": null, "mean_absolute_difference_in_changes_between_members_as_percent_of_their_mean_size": null}}}]}